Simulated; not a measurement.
{"material": "Fm-3m Pd(111) on C2/c Y₂SiO₅(11-1)", "family": "metals on semiconductors and insulators", "design": {"substrate": "Y2SiO5", "film": "Pd", "fit": 1}, "method": "One abrupt interface between two stoichiometric slabs in vacuum, at 0 K, with the film strained to the substrate. Indices are on the axes of each space group's standard setting. Each crystal was relaxed beforehand in r²SCAN+rVV10 in VASP. The learned potential PET-MAD ranked its faces and endings, and with D3 chose the arrangement, and but for magnetic metals and some other magnets set the film's thinning and inner displacements and each slab's far face, which DFT holds as they are. r²SCAN+rVV10 in our DFT code (PAW, 480 eV, dipole correction) relaxed up to 6 Å on each side of the interface, and the same atoms of each slab alone, for up to three pairs of endings. The values are those of the pair with the highest work of separation less the cost of its two cuts, which is the potential's less what the bare slabs gain in DFT. Band edges are those of the unstrained bulk crystals in HSE06, plus any spin–orbit shift from r²SCAN in VASP, lined up by the atoms' potentials in each slab's middle, and followed to the interface along any field there.", "check_against_measurements": {"summary": "The barriers were compared with published measurements on 249 pairs, whatever face was measured and with a pair's two barriers related by its measured gap, and were 0.45 eV off for electrons and 0.53 for holes (root mean square), with the largest misses on wide gaps. Their differences between two substrates under one metal beat predicting none, though for electrons only narrowly without the gaps of over 5 eV, but those between two metals on one substrate didn't: they were 0.44 eV off against 0.38, though 70% of those measured at 0.2 eV or more had the right sign. The works were compared with those of 62 pairs, mostly from liquid drops on ceramics or glass and then raised by 28% (the median by which the solid metals' calculated surface energies exceed their liquids' measured surface tensions), and were 0.76 J/m² too high on average, most of all on nitrides, SiC and diamond, and their differences were worse than predicting none (1.04 against 0.54 J/m²). The dipole is unchecked. Where two metals' barriers were calculated to differ by 0.65 eV or more, the measured difference was typically a third of that, so a ranking of metals is the calculation's, and may not hold in real contacts. The 25 electron barriers that were calculated at 0.6 eV or less, with 1.5 eV or more for holes, were 0.5 eV too low on average. About a fifth of the library was added after this comparison: most of its magnets, ordered alloys and semimetals, every crystal of over 24 atoms, and those with Pr, Nd or a noble gas. Eleven electron barriers with those metals, seven of them Cr's, were then 0.77 eV off, or 0.43 without Cr on BN, which was 2.2 eV too low. Three more were stopped unfinished.", "properties": {"electron barrier": {"bar": "missed, with an error in a change of substrate of 0.63 eV, against a bar of 0.40 and 1.31 for predicting no change", "least_change_taken_as_resolved": "0.65 eV"}, "hole barrier": {"bar": "missed, with an error in a change of substrate of 0.80 eV, against a bar of 0.40 and 1.71 for predicting no change", "least_change_taken_as_resolved": "0.8 eV"}}, "failed": {"a barrier's change between two metals on one substrate": "an error of 0.44 eV, against a bar of 0.40 and 0.38 for predicting no change", "work of separation": "an error in a change of 1.04 J/m², against a bar of 0.45 and 0.54 for predicting no change"}}, "known_limit": "Against measurements of liquid metals on crystals with a gap, this method's works of separation did worse than predicting no change. They are those of ideal, clean faces, and can be many times the measured ones, above all on diamond, SiC and nitrides. Our DFT code often warns that a k-mesh, which is shifted off Γ, lacks the crystal's symmetry. For 107 bulk crystals with that warning, the HSE06 gaps were within 0.1 eV of VASP's. Its effect on the slabs is untested.", "warnings": ["Only those faces of Y₂SiO₅ that have small cells were tried, so it may have one of lower energy.", "Nothing tests how far the two crystals would react in time, or whether this interface could be grown. Other faces, endings or oxygen contents can give very different values."], "caution": "Some of these results are doubtful; see the notes after them.", "substrate": {"formula": "Y2SiO5", "space_group": "C2/c", "lattice_lengths_A": [14.412, 6.704, 10.377], "face": "(11-1)", "cells_in_the_ending": 1, "outer_planes_before_relaxing": "YO₂, YSiO₃ at 0.9 Å, Y₂O at 1.6 Å, O₂ at 2.1 Å (the cut goes through a plane of YO₃, and leaves it partly filled, with YO₂)", "on_the_relaxed_bare_face": "each element's outermost atom lies at a depth of 0.0 Å for O, 0.3 Å for Y and 1.0 Å for Si", "hse06_gap_eV": 6.56, "r2scan_rvv10_gap_without_spin_orbit_coupling_eV": 5.42, "spin_orbit_coupling_included": true, "bare_ionisation_energy_eV": 6.91, "bare_electron_affinity_eV": 0.35}, "film": {"formula": "Pd", "space_group": "Fm-3m", "lattice_lengths_A": [3.897, 3.897, 3.897], "face": "(111)", "cells_in_the_ending": 1, "outer_planes_before_relaxing": "Pd, Pd at 2.3 Å", "note": "The lattice lengths are the unstrained crystal's, and the bare levels the strained film's.", "bare_work_function_eV": 5.39}, "fit": "12 cells of Pd(111) on 1 of Y₂SiO₅(11-1), with [01-1] along [1-10], in 75.9 Å² and 200 atoms; the film is strained by +0.1% and −3.9% in the plane and +2.1% along its normal", "values": {"electron_barrier_eV": 3.6, "hole_barrier_eV": 2.96, "work_of_separation_J_per_m2": 1.2, "shortest_distance_across_A": 2.02, "interface_dipole_eV": 1.45}, "standard_errors": {}, "definitions": {"electron_barrier_eV": "The substrate's conduction edge less the Fermi level.", "hole_barrier_eV": "The Fermi level less the substrate's valence edge.", "work_of_separation_J_per_m2": "The energy to part the interface into two relaxed slabs, with the film still strained.", "shortest_distance_across_A": "The shortest distance between an atom of the substrate and one of the film.", "interface_dipole_eV": "How far joining raises the film's levels against the substrate's, from where a common vacuum level puts them."}, "search": ["the learned potential PET-MAD, with D3's dispersion, relaxed 32 placings, and has a work of separation of 1.31 J/m² for this one", "Y₂SiO₅ ends, before relaxing and in one cell of its face, in YO₂, YSiO₃ at 0.9 Å, Y₂O at 1.6 Å, O₂ at 2.1 Å (the cut goes through a plane of YO₃, and leaves it partly filled, with YO₂)"], "other_endings": [], "bonding": "shortest distance across 2.02 Å (Pd–O, the film's atom first); contacts within 1.17 times their covalent radii and 0.7 Å of both atoms' shortest: Pd–O 4.0 per nm² at 2.02–2.37 Å, Pd–Y 7.9 per nm² at 2.71–3.72 Å", "structure": {"cell_A": [[7.948, 0.0, 0.0], [-0.104, 9.545, 0.0], [0.0, 0.0, 50.4]], "symbols": "O O Y O O Y O Si O Y Y O O O Si O O Si O O O Y Y O Si O Y O O Y O O O O Y O O Y O Si O Y Y O O O Si O O Si O O O Y Y O Si O Y O O Y O O O O Y O O Y O Si O Y Y O O O Si O O Si O O O Y Y O Si O Y O O Y O O O O Y O O Y O Si O Y Y O O O Si O O Si O O O Y Y O Si O Y O O Y O O Pd Pd Pd Pd Pd Pd Pd Pd Pd Pd Pd Pd Pd Pd Pd Pd Pd Pd Pd Pd Pd Pd Pd Pd Pd Pd Pd Pd Pd Pd Pd Pd Pd Pd Pd Pd Pd Pd Pd Pd Pd Pd Pd Pd Pd Pd Pd Pd Pd Pd Pd Pd Pd Pd Pd Pd Pd Pd Pd Pd Pd Pd Pd Pd Pd Pd Pd Pd Pd Pd Pd Pd", "substrate_atoms": 128, "positions_from_the_learned_potential_A": [[3.55, 8.67, 7.63], [0.92, 3.66, 7.8], [4.08, 6.62, 7.95], [0.16, 1.09, 8.73], [2.62, 1.52, 8.41], [1.41, 8.83, 8.49], [5.45, 4.92, 8.42], [1.23, 2.33, 8.65], [2.19, 6.56, 8.83], [4.39, 0.55, 9.21], [0.46, 5.21, 9.27], [7.53, 7.51, 9.27], [4.87, 7.45, 9.78], [5.33, 2.5, 9.77], [5.3, 4.13, 9.83], [1.17, 2.96, 10.2], [2.55, 8.98, 10.33], [6.35, 7.93, 10.32], [6.09, 9.52, 10.54], [6.7, 4.43, 10.68], [4.0, 4.66, 10.67], [3.17, 6.75, 11.19], [7.22, 1.97, 11.09], [1.36, 5.56, 11.35], [2.29, 0.06, 11.81], [6.56, 7.28, 11.79], [2.39, 3.55, 11.93], [0.72, 0.31, 11.98], [3.17, 1.41, 11.98], [7.48, 5.4, 12.6], [2.82, 8.43, 12.74], [0.4, 3.33, 12.86], [6.28, 1.48, 13.1], [3.73, 5.92, 13.26], [7.01, 8.9, 13.34], [3.51, 3.38, 13.95], [5.94, 4.47, 13.95], [4.28, 1.24, 13.98], [0.18, 7.06, 14.06], [4.36, 4.74, 14.19], [5.17, 8.8, 14.55], [7.34, 2.8, 14.74], [3.34, 7.6, 14.8], [2.6, 0.2, 15.11], [7.85, 0.33, 15.27], [0.32, 4.82, 15.46], [0.21, 6.44, 15.56], [4.05, 5.29, 15.71], [5.45, 1.88, 15.82], [1.34, 0.72, 15.96], [1.23, 2.35, 16.07], [1.64, 6.84, 16.26], [6.89, 6.97, 16.42], [6.05, 9.11, 16.73], [2.15, 4.36, 16.78], [4.22, 7.9, 16.98], [5.13, 2.43, 17.34], [1.37, 0.11, 17.47], [5.22, 5.93, 17.55], [3.56, 2.69, 17.58], [5.99, 3.79, 17.58], [2.38, 7.8, 18.19], [5.77, 1.24, 18.27], [3.21, 5.69, 18.43], [1.16, 3.86, 18.69], [6.56, 8.31, 18.85], [2.0, 1.74, 18.93], [6.33, 5.76, 19.54], [0.82, 6.86, 19.54], [7.1, 3.62, 19.57], [3.01, 9.44, 19.65], [7.19, 7.12, 19.78], [0.16, 1.64, 20.14], [2.22, 5.19, 20.34], [6.28, 0.44, 20.39], [5.43, 2.58, 20.7], [2.73, 2.71, 20.86], [3.15, 7.2, 21.05], [3.04, 8.83, 21.16], [6.87, 7.67, 21.3], [0.33, 4.26, 21.41], [4.17, 3.11, 21.56], [4.06, 4.73, 21.66], [4.47, 9.22, 21.85], [1.77, 9.35, 22.01], [1.03, 1.95, 22.32], [4.98, 6.75, 22.38], [7.15, 0.74, 22.57], [0.01, 4.81, 22.93], [4.19, 2.49, 23.06], [0.1, 8.31, 23.14], [6.39, 5.07, 23.17], [0.87, 6.17, 23.17], [5.31, 0.65, 23.78], [0.65, 3.63, 23.86], [6.04, 8.07, 24.02], [3.93, 6.26, 24.24], [1.55, 1.1, 24.41], [4.82, 4.17, 24.47], [1.2, 8.12, 25.16], [3.66, 9.23, 25.13], [1.97, 5.98, 25.2], [5.78, 2.3, 25.27], [2.09, 9.47, 25.34], [3.05, 4.02, 25.76], [5.07, 7.6, 26.0], [1.28, 2.77, 25.96], [0.37, 4.86, 26.59], [5.61, 5.22, 26.3], [6.25, 0.03, 26.52], [6.01, 1.63, 26.73], [1.87, 0.5, 26.85], [3.14, 6.62, 26.97], [6.94, 5.45, 27.24], [6.98, 7.08, 27.35], [7.48, 2.09, 27.26], [4.84, 2.06, 27.76], [4.03, 4.27, 27.86], [-0.03, 9.02, 27.91], [2.23, 3.02, 28.17], [3.13, 7.29, 28.48], [6.52, 4.65, 28.59], [3.1, 0.9, 28.72], [1.73, 7.99, 28.92], [4.21, 8.5, 28.35], [0.25, 3.16, 29.06], [3.52, 5.93, 29.3], [0.77, 0.98, 29.38], [2.13, 0.3, 42.77], [2.09, 1.83, 40.47], [2.06, 3.37, 38.2], [2.07, 0.13, 35.93], [2.02, 1.68, 33.7], [3.34, 0.83, 31.46], [2.08, 5.07, 42.77], [2.04, 6.61, 40.47], [2.0, 8.14, 38.2], [2.02, 4.92, 35.93], [1.98, 6.46, 33.6], [3.3, 5.57, 31.32], [0.72, 7.45, 42.77], [0.69, 8.99, 40.47], [0.76, 0.98, 38.2], [0.67, 7.29, 35.91], [0.63, 8.82, 33.61], [1.89, 7.97, 31.24], [7.43, 0.3, 42.77], [7.39, 1.83, 40.47], [7.35, 3.37, 38.2], [7.37, 0.12, 35.93], [7.33, 1.63, 33.72], [0.67, 0.81, 31.38], [0.78, 2.68, 42.77], [0.74, 4.22, 40.47], [0.7, 5.76, 38.2], [0.72, 2.52, 35.96], [0.68, 4.07, 33.71], [2.0, 3.19, 31.42], [7.37, 5.07, 42.77], [7.34, 6.61, 40.47], [7.3, 8.14, 38.2], [7.31, 4.92, 35.95], [7.28, 6.45, 33.63], [0.63, 5.56, 31.34], [6.02, 7.45, 42.77], [5.99, 8.99, 40.47], [6.05, 0.98, 38.2], [5.97, 7.3, 35.91], [5.92, 8.83, 33.62], [7.2, 7.97, 31.29], [4.78, 0.3, 42.77], [4.74, 1.83, 40.47], [4.7, 3.37, 38.2], [4.72, 0.14, 35.92], [4.69, 1.69, 33.67], [5.96, 0.83, 31.3], [6.08, 2.68, 42.77], [6.04, 4.22, 40.47], [6.0, 5.76, 38.2], [6.02, 2.52, 35.95], [5.95, 4.09, 33.71], [7.25, 3.18, 31.59], [4.72, 5.07, 42.77], [4.69, 6.61, 40.47], [4.65, 8.14, 38.2], [4.66, 4.92, 35.93], [4.64, 6.46, 33.61], [5.96, 5.56, 31.29], [3.37, 7.45, 42.77], [3.34, 8.99, 40.47], [3.41, 0.98, 38.2], [3.32, 7.29, 35.92], [3.27, 8.81, 33.65], [4.58, 8.0, 31.3], [3.43, 2.68, 42.77], [3.39, 4.22, 40.47], [3.35, 5.76, 38.2], [3.37, 2.53, 35.93], [3.33, 4.09, 33.63], [4.64, 3.19, 31.3]], "relaxed_positions_A": [[3.55, 8.67, 7.63], [0.92, 3.66, 7.8], [4.08, 6.62, 7.95], [0.16, 1.09, 8.73], [2.62, 1.52, 8.41], [1.41, 8.83, 8.49], [5.45, 4.92, 8.42], [1.23, 2.33, 8.65], [2.19, 6.56, 8.83], [4.39, 0.55, 9.21], [0.46, 5.21, 9.27], [7.53, 7.51, 9.27], [4.87, 7.45, 9.78], [5.33, 2.5, 9.77], [5.3, 4.13, 9.83], [1.17, 2.96, 10.2], [2.55, 8.98, 10.33], [6.35, 7.93, 10.32], [6.09, 9.52, 10.54], [6.7, 4.43, 10.68], [4.0, 4.66, 10.67], [3.17, 6.75, 11.19], [7.22, 1.97, 11.09], [1.36, 5.56, 11.35], [2.29, 0.06, 11.81], [6.56, 7.28, 11.79], [2.39, 3.55, 11.93], [0.72, 0.31, 11.98], [3.17, 1.41, 11.98], [7.48, 5.4, 12.6], [2.82, 8.43, 12.74], [0.4, 3.33, 12.86], [6.28, 1.48, 13.1], [3.73, 5.92, 13.26], [7.01, 8.9, 13.34], [3.51, 3.38, 13.95], [5.94, 4.47, 13.95], [4.28, 1.24, 13.98], [0.18, 7.06, 14.06], [4.36, 4.74, 14.19], [5.17, 8.8, 14.55], [7.34, 2.8, 14.74], [3.34, 7.6, 14.8], [2.6, 0.2, 15.11], [7.85, 0.33, 15.27], [0.32, 4.82, 15.46], [0.21, 6.44, 15.56], [4.05, 5.29, 15.71], [5.45, 1.88, 15.82], [1.34, 0.72, 15.96], [1.23, 2.35, 16.07], [1.64, 6.84, 16.26], [6.89, 6.97, 16.42], [6.05, 9.11, 16.73], [2.15, 4.36, 16.78], [4.22, 7.9, 16.98], [5.13, 2.43, 17.34], [1.37, 0.11, 17.47], [5.22, 5.93, 17.55], [3.56, 2.69, 17.58], [5.99, 3.79, 17.58], [2.38, 7.8, 18.19], [5.77, 1.24, 18.27], [3.21, 5.69, 18.43], [1.16, 3.86, 18.69], [6.56, 8.31, 18.85], [2.0, 1.74, 18.93], [6.33, 5.76, 19.54], [0.82, 6.86, 19.54], [7.1, 3.62, 19.57], [3.01, 9.44, 19.65], [7.19, 7.12, 19.78], [0.16, 1.64, 20.14], [2.22, 5.19, 20.34], [6.28, 0.44, 20.39], [5.43, 2.58, 20.7], [2.73, 2.71, 20.86], [3.15, 7.2, 21.05], [3.04, 8.83, 21.16], [6.87, 7.67, 21.3], [0.33, 4.26, 21.41], [4.17, 3.11, 21.56], [4.06, 4.73, 21.66], [4.47, 9.22, 21.85], [1.77, 9.35, 22.01], [1.03, 1.95, 22.32], [4.98, 6.75, 22.38], [7.15, 0.74, 22.57], [0.01, 4.81, 22.93], [4.19, 2.49, 23.06], [0.1, 8.31, 23.14], [6.39, 5.07, 23.17], [0.87, 6.17, 23.17], [5.31, 0.65, 23.78], [0.65, 3.63, 23.86], [6.04, 8.07, 24.02], [3.93, 6.26, 24.25], [1.55, 1.11, 24.41], [4.81, 4.16, 24.47], [1.2, 8.12, 25.15], [3.66, 9.23, 25.13], [1.97, 5.98, 25.19], [5.8, 2.3, 25.27], [2.08, 9.47, 25.34], [3.04, 4.02, 25.75], [5.07, 7.6, 25.99], [1.26, 2.78, 25.95], [0.38, 4.87, 26.58], [5.6, 5.22, 26.3], [6.25, 0.04, 26.53], [6.01, 1.64, 26.73], [1.86, 0.5, 26.85], [3.15, 6.6, 26.96], [6.95, 5.46, 27.24], [6.98, 7.08, 27.33], [7.48, 2.1, 27.29], [4.81, 2.07, 27.75], [4.02, 4.29, 27.84], [-0.04, 9.02, 27.92], [2.23, 3.03, 28.16], [3.12, 7.28, 28.46], [6.55, 4.65, 28.59], [3.09, 0.9, 28.7], [1.71, 7.97, 28.9], [4.19, 8.5, 28.33], [0.26, 3.18, 29.07], [3.53, 5.93, 29.3], [0.8, 0.99, 29.38], [2.11, 0.35, 42.81], [2.08, 1.89, 40.51], [2.04, 3.42, 38.24], [2.06, 0.14, 35.95], [2.03, 1.67, 33.73], [3.36, 0.82, 31.48], [2.06, 5.12, 42.81], [2.03, 6.66, 40.51], [1.99, 8.2, 38.24], [2.02, 4.94, 35.96], [1.98, 6.46, 33.62], [3.31, 5.57, 31.33], [0.71, 7.51, 42.81], [0.67, 9.05, 40.51], [0.74, 1.04, 38.24], [0.66, 7.31, 35.95], [0.63, 8.81, 33.63], [1.9, 7.95, 31.26], [7.41, 0.35, 42.81], [7.38, 1.89, 40.51], [7.34, 3.42, 38.24], [7.37, 0.13, 35.96], [7.33, 1.62, 33.74], [0.69, 0.78, 31.38], [0.76, 2.73, 42.81], [0.73, 4.27, 40.51], [0.69, 5.81, 38.24], [0.71, 2.54, 35.99], [0.69, 4.07, 33.75], [2.0, 3.18, 31.47], [7.36, 5.12, 42.81], [7.32, 6.66, 40.51], [7.29, 8.2, 38.24], [7.31, 4.94, 35.98], [7.28, 6.44, 33.66], [0.64, 5.54, 31.37], [6.01, 7.51, 42.81], [5.97, 9.05, 40.51], [6.04, 1.04, 38.24], [5.95, 7.31, 35.95], [5.92, 8.82, 33.65], [7.21, 7.94, 31.33], [4.76, 0.35, 42.81], [4.73, 1.89, 40.51], [4.69, 3.42, 38.24], [4.71, 0.15, 35.95], [4.69, 1.7, 33.7], [5.98, 0.8, 31.34], [6.06, 2.73, 42.81], [6.03, 4.27, 40.51], [5.99, 5.81, 38.24], [6.01, 2.54, 35.98], [5.96, 4.09, 33.74], [7.26, 3.18, 31.61], [4.71, 5.12, 42.81], [4.67, 6.66, 40.51], [4.64, 8.2, 38.24], [4.65, 4.94, 35.96], [4.64, 6.47, 33.63], [5.96, 5.55, 31.32], [3.36, 7.51, 42.81], [3.32, 9.05, 40.51], [3.39, 1.04, 38.24], [3.31, 7.31, 35.94], [3.28, 8.81, 33.66], [4.59, 7.99, 31.32], [3.41, 2.73, 42.81], [3.38, 4.27, 40.51], [3.34, 5.81, 38.24], [3.36, 2.56, 35.97], [3.33, 4.1, 33.66], [4.64, 3.17, 31.33]], "largest_force_eV_per_A": 0.034}, "notes_on_the_results": {"warnings": ["Y₂SiO₅'s bare levels, and so the dipole, are those of its partly filled plane, and may be far from a real surface's. So may the line-up, where the crystals hardly bond."]}, "run_times": ["structure search with the learned potential PET-MAD and D3 (200 atoms): 674 s on 16 vCPUs (AMD EPYC).", "r²SCAN+rVV10 potentials and edges of a bulk crystal in our DFT code (32 atoms): 22 s on 16 vCPUs (Intel Xeon).", "HSE06 band edges of a bulk crystal in our DFT code (32 atoms): 7 s on 60 vCPUs (AMD EPYC).", "r²SCAN+rVV10 relaxation of a slab in our DFT code, 3 runs (72 to 200 atoms): 45 to 580 s each on 16 vCPUs (AMD EPYC, Intel Xeon).", "r²SCAN+rVV10 single point of a slab in our DFT code (200 atoms): 386 s on 60 vCPUs (Intel Xeon).", "r²SCAN+rVV10 single point of a slab in our DFT code, 2 runs (72 to 128 atoms): 108 to 135 s each on 16 vCPUs (AMD EPYC, Intel Xeon)."]}